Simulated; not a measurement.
{"formula": "Fr2KCdF6", "space_group": "Fm-3m", "property": "magnetocrystalline anisotropy and orbital moments", "method": {"name": "r²SCAN with spin–orbit coupling, by second variation with a local stand-in for r²SCAN's exchange–correlation kernel in the spins' response", "program": "dft", "known_error": "On 20 ferromagnetic metals in our tests, given their measured structures and orders, it had the measured easy direction for 15 and the anisotropy constant within a factor of two for 10, but another order can reverse its sign."}, "notes": ["These values belong to the calculated collinear order, which may well not be the real one, and another order would have others.", "The finest k-mesh has 1,728 points, with 119 empty bands and a smearing of 0.1 eV.", "By its cubic symmetry the crystal has no anisotropy of second order.", "The remaining notes are on the crystal's structure and ground state.", "Nearly all the compounds of Fr from which the hull is built are copies of like elements' compounds, so a missing competing phase is likelier than usual.", "Without a U, r²SCAN can turn an insulating oxide or halide with moments into a metal.", "r²SCAN can give a metal moments that are too large, or that the real one lacks, and can choose the wrong order."], "caution": "The crystal's structure or ground state is in some doubt; see the notes after the results.", "values": {"anisotropy_constant_MJ_per_m3": null}, "structure": {"cell": {"a": 9.372}, "sites": [["Fr", "8c", 0.25, 0.25, 0.25], ["K", "4a", 0, 0, 0], ["Cd", "4b", 0.5, 0.5, 0.5], ["F", "24e", 0.2718, 0, 0]], "relaxed_in": "r²SCAN", "starting_structure": "a guess, made by putting other elements into another crystal's structure, with its cell estimated from like compounds, by learned potentials and a fit to DFT's volumes"}, "ground_state": {"method": "r²SCAN", "program": "dft", "energy_above_hull_meV_per_atom": 0, "magnetic_order": "ferromagnetic", "kind_of_order_is_decided_in_this_method": false}, "notes_on_the_results": {"notes": ["The cell in which it was calculated lacks the crystal's cubic symmetry, so the constant below is only that cell's error, and isn't given as a value.", "None of the figures below is given as a value, since it is an oxide or a halide that comes out as a metal, which is often false and then spoils the anisotropy.", "Spin–orbit coupling is added to the collinear state by second variation. In r²SCAN the spin moments within atomic spheres are Cd 0.20, F 0.14 μB. The net spin moment gives μ₀M = 0.06 T.", "The spins come out lying in the plane at right angles to c. Along c they cost 0.0008 meV per magnetic atom more, so K = −0.0006 MJ/m³, to within about 0.0001 from the k-points and their smearing.", "Orbital moments within atomic spheres, in second variation, with the spins along c and then along a, and positive where parallel to the atom's spin: Cd 0.027 and 0.027; F −0.002 and −0.002 μB.", "The remaining notes are on the crystal's structure and ground state.", "The crystal's relaxation began in space group I4/m with 10 atoms in the primitive cell, and ended within 0.03 Å of the higher symmetry of space group Fm-3m.", "The magnetic order is undecided, since the lowest states are too close to rank with confidence.", "The Cd ions lie on a symmetry axis and, by a rough count from the net moment, may have their d level partly filled. Uniform strains that split it led to no clearly lower state, but no run started from a Jahn–Teller distortion that alternates from ion to ion. So r²SCAN could have missed a gap that needs such a distortion, or an order of the orbitals or charges."]}, "run_times": {"this_property": ["r²SCAN single point with force-theorem magnetic anisotropy, 2 runs (10 atoms, 6×6×6 k-mesh, spin-polarised): 81 s and 2.3 min (12×12×12 k-mesh for the non-self-consistent bands) on 16 vCPUs (Intel Xeon).", "pymatgen, Ewald sums of magnetic dipoles: 1 s on 4 vCPUs (Intel Xeon).", "Together these used 59 vCPU-minutes."]}}